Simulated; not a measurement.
{"formula": "K4TlAt5", "space_group": "I4/mmm", "property": "Bader charges", "method": {"name": "r²SCAN+rVV10, with Bader's analysis of the density", "program": "our DFT code", "known_error": "In our tests on over 100 crystals, our DFT code's and VASP's mean charges of an element differed by 0.01 e in the median, and by about 0.3 e at most, in perchlorates, where our DFT code's match a calculation with all the electrons."}, "notes": ["Sites are numbered by element in the order of the structure's list, and are given only where an element's atoms differ by 0.05 e or more.", "A Bader charge is not an oxidation state: in a salt it's usually smaller, and in an alloy it also counts how the atoms share the space.", "Our own script averages the atoms' charges, and gives any maximum of the density on a bond between two like atoms of a non-metal or metalloid to those atoms.", "The values leave out spin–orbit coupling.", "The remaining notes are on the crystal's structure and ground state.", "Nearly all the compounds of At from which the hull is built are copies of like elements' compounds, so a missing competing phase is likelier than usual.", "Spin–orbit coupling, left out unless a result names it, is strong in At. In our r²SCAN tests it raised four astatides' formation energies by 0.2 eV per At atom, lowered KAtF₄'s by as much, and narrowed the astatides' gaps by up to 0.9 eV.", "The gap in r²SCAN+rVV10 is typically 20 to 30% too narrow, by our tests.", "With spin–orbit coupling a gap in r²SCAN+rVV10 is usually too narrow, so it needn't be nearer the real one than the gap without."], "values": {"mean_charges_e": {"K": 0.81, "Tl": 0.53, "At": -0.76}, "charges_of_unlike_sites_e": {"At1": -0.63, "At2": -0.77, "At3": -0.81}, "mean_basin_volumes_Å3": {"K": 23.3, "Tl": 35.1, "At": 65.9}}, "structure": {"cell": {"a": 5.055, "c": 35.803}, "sites": [["K", "4e", 0, 0, 0.1999], ["K", "4e", 0, 0, 0.4006], ["Tl", "2a", 0, 0, 0], ["At", "2b", 0, 0, 0.5], ["At", "4e", 0, 0, 0.0994], ["At", "4e", 0, 0, 0.3002]], "relaxed_in": "r²SCAN+rVV10", "starting_structure": "a guess, made by putting other elements into another crystal's structure, with its cell estimated from like compounds, by learned potentials and a fit to DFT's volumes"}, "ground_state": {"method": "r²SCAN+rVV10", "program": "our DFT code", "energy_above_hull_meV_per_atom": 4, "magnetic_order": "none"}, "run_times": {"this_property": ["Our DFT code, r²SCAN+rVV10 single point with Bader charges (10 atoms, 128 k-points): 70 s on 4 vCPUs (Intel Xeon)."]}}